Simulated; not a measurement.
{"material": "amorphous As₃₂Ge₂₂Se₃₈.₂Te₇.₈", "family": "chalcogenide glasses", "design": {"Ge": 22, "As": 32, "Sb": 0, "Si": 0, "Ga": 0, "chalcogens": {"Se": 83, "Te": 17}}, "nominal_atomic_percent": {"As": 32, "Ge": 22, "Se": 38.18, "Te": 7.82}, "method": "One small cell of this glass, which a learned potential quenched from the melt. r²SCAN-D3 in the DFT code relaxed the atoms without spin, in a cell whose volume the potential had set, and HSE06 was run on the result. A gap lies between a cell's highest filled and lowest empty levels at Γ. The gap without tail states leaves about four orbitals per hundred atoms out of each band. The formation energy is from the elements' crystals, with no correction. The quench is many orders of magnitude faster than any real melt's, and the glass has no hydrogen or pores, so a deposited film may be denser or lighter. This composition may crystallise or unmix when it is really melted. In tests r²SCAN-D3 lowered the potential's resting cells by 20 to 75 meV/atom, so the potential's structures are approximate.", "check_against_measurements": "None of these values has been checked against measurements.", "atoms_in_the_cell": {"As": 26, "Ge": 17, "Se": 31, "Te": 7}, "shows_crystalline_order": false, "formation_energy_ev_per_atom": -0.036, "r2scan_gap_ev": 0.494, "r2scan_gap_without_tail_states_ev": 1.373, "hse06_gap_ev": 0.838, "hse06_gap_without_tail_states_ev": 1.796, "relaxation": {"converged": true, "steps": 9, "energy_change_ev": -1.613, "largest_force_left_ev_per_angstrom": 0.058}, "structure_from_the_learned_potential": {"cubic_cell_side_angstrom": 13.429, "positions_angstrom": {"As": [[6.775, 9.124, 13.243], [3.272, 1.889, 7.622], [1.047, 4.688, 8.362], [4.369, 9.658, 7.59], [11.767, 11.967, 5.465], [3.524, 11.115, 12.652], [5.306, 11.199, 10.915], [8.944, 5.572, 3.185], [7.194, 3.63, 11.281], [7.743, 6.259, 8.568], [4.268, 2.199, 12.426], [12.611, 8.961, 1.674], [8.68, 2.115, 8.375], [4.745, 9.924, 1.06], [3.063, 4.271, 6.903], [9.485, 3.093, 10.49], [8.53, 9.769, 1.502], [6.721, 4.336, 3.631], [0.574, 0.217, 11.396], [12.817, 2.43, 11.759], [11.439, 8.583, 3.841], [4.923, 8.911, 9.91], [8.849, 13.119, 9.076], [9.602, 1.912, 3.844], [0.775, 10.129, 10.186], [3.563, 1.006, 5.288]], "Ge": [[5.003, 11.125, 4.129], [12.631, 7.826, 7.213], [8.705, 7.457, 6.457], [9.374, 1.282, 0.401], [10.225, 0.435, 5.75], [2.712, 0.219, 12.708], [1.929, 12.585, 5.196], [4.651, 7.131, 4.924], [2.536, 10.958, 8.632], [10.908, 11.96, 11.661], [3.762, 4.091, 3.113], [2.77, 2.987, 1.048], [0.963, 6.148, 4.421], [1.247, 3.809, 12.658], [10.515, 8.86, 0.368], [12.693, 6.579, 1.01], [7.746, 7.758, 2.714]], "Se": [[2.962, 3.582, 10.965], [7.421, 2.349, 4.772], [3.244, 7.688, 6.783], [2.06, 0.77, 1.539], [6.087, 1.599, 10.658], [0.624, 7.97, 9.155], [5.633, 11.939, 1.987], [6.491, 6.943, 0.823], [2.065, 9.294, 12.041], [10.818, 2.156, 7.277], [12.902, 5.052, 2.783], [12.827, 5.446, 6.699], [3.407, 6.535, 2.928], [1.891, 3.706, 4.791], [11.223, 12.771, 9.43], [10.396, 10.735, 3.887], [10.475, 6.477, 0.101], [9.073, 0.065, 2.437], [12.815, 12.352, 13.042], [10.511, 8.69, 7.708], [2.705, 10.595, 4.136], [10.654, 9.581, 11.529], [6.007, 5.34, 5.709], [13.406, 8.987, 5.224], [3.856, 12.666, 9.664], [8.638, 12.382, 6.777], [8.832, 12.944, 12.325], [0.957, 12.16, 7.338], [6.254, 8.942, 4.462], [0.836, 6.162, 12.686], [9.861, 5.581, 5.355]], "Te": [[13.275, 13.294, 3.812], [5.499, 12.829, 5.993], [7.626, 3.237, 0.429], [0.695, 2.088, 8.024], [10.016, 5.506, 9.6], [7.512, 8.634, 9.65], [11.716, 2.452, 0.667]]}}, "structure_relaxed_by_dft": {"cubic_cell_side_angstrom": 13.429, "positions_angstrom": {"As": [[6.852, 9.086, 13.21], [3.285, 1.724, 7.431], [1.063, 4.371, 8.29], [4.46, 9.63, 7.505], [11.665, 12.015, 5.51], [3.584, 11.16, 12.512], [5.364, 11.173, 10.794], [9.205, 5.53, 3.353], [7.174, 3.778, 11.352], [7.781, 6.428, 8.576], [4.147, 2.177, 12.581], [12.559, 9.033, 1.774], [8.473, 2.168, 8.568], [4.727, 9.923, 0.916], [3.016, 4.116, 6.73], [9.456, 3.29, 10.542], [8.521, 9.882, 1.514], [6.868, 4.561, 3.505], [0.458, 0.178, 11.426], [12.758, 2.528, 11.79], [11.357, 8.563, 3.941], [5.036, 8.886, 9.834], [8.708, 13.256, 9.372], [9.478, 1.951, 4.083], [0.855, 10.176, 9.97], [3.566, 0.925, 5.069]], "Ge": [[4.951, 11.114, 3.882], [12.696, 7.805, 7.263], [8.716, 7.581, 6.503], [9.341, 1.132, 0.479], [10.086, 0.431, 5.982], [2.511, 0.314, 12.811], [1.85, 12.566, 4.985], [4.641, 7.21, 4.758], [2.686, 11.005, 8.506], [10.931, 11.864, 11.768], [3.825, 3.968, 3.268], [2.731, 2.956, 1.117], [0.998, 6.018, 4.482], [1.194, 3.861, 12.785], [10.491, 8.839, 0.408], [12.613, 6.63, 1.107], [7.98, 7.661, 2.585]], "Se": [[2.967, 3.659, 11.115], [7.251, 2.522, 4.732], [3.243, 7.722, 6.641], [2.146, 0.689, 1.712], [6.211, 2.03, 10.097], [0.917, 7.938, 9.025], [5.646, 11.958, 1.785], [6.676, 6.876, 0.742], [2.028, 9.434, 11.985], [10.882, 2.079, 7.443], [12.792, 5.056, 2.847], [12.847, 5.394, 6.754], [3.472, 6.464, 2.819], [1.722, 3.566, 4.731], [11.154, 13.089, 9.749], [10.223, 10.72, 4.078], [10.402, 6.465, 0.165], [9.1, 0.11, 2.602], [12.805, 12.368, 13.152], [10.668, 8.761, 7.804], [2.647, 10.602, 3.834], [10.826, 9.502, 11.559], [6.149, 5.597, 5.58], [13.39, 8.889, 5.176], [4.082, 12.71, 9.444], [8.588, 12.361, 7.169], [8.844, 12.509, 12.733], [1.01, 12.012, 7.175], [6.225, 9.014, 4.306], [0.807, 6.231, 12.823], [9.792, 5.533, 5.617]], "Te": [[13.107, 13.266, 3.735], [5.55, 12.777, 5.739], [7.406, 2.854, 0.434], [0.63, 1.769, 7.841], [10.038, 5.646, 9.601], [7.637, 8.853, 9.578], [11.695, 2.3, 0.669]]}}, "run_times": ["a learned potential's quench at 0.5 K/ps in LAMMPS, 4 melts to a run, 4 runs (399 to 401 atoms): 4,520 to 7,712 s each on 4 vCPUs (AMD EPYC, Intel Xeon).", "a learned potential's quench of 6 small cells in LAMMPS (81 atoms): 236 s on 4 vCPUs (AMD EPYC).", "r²SCAN-D3 relaxation, 6 runs (81 to 82 atoms): 209 to 1,228 s each on 16 vCPUs (AMD EPYC, Intel Xeon).", "r²SCAN-D3 single point, 6 runs (81 to 82 atoms): 9 to 51 s each on 16 vCPUs (AMD EPYC, Intel Xeon).", "HSE06 single point, 6 runs (81 to 82 atoms): 29 to 88 s each on 16 vCPUs (AMD EPYC, Intel Xeon)."]}